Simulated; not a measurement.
{"formula": "RbNbI6", "space_group": "C2/c", "property": "Bader charges", "method": {"name": "r²SCAN+rVV10, with Bader's analysis of the density", "program": "our DFT code", "known_error": "In our tests on over 100 crystals, our DFT code's and VASP's mean charges of an element differed by 0.01 e in the median, and by about 0.3 e at most, in perchlorates, where our DFT code's match a calculation with all the electrons."}, "notes": ["A Bader charge is not an oxidation state: in a salt it's usually smaller, and in an alloy it also counts how the atoms share the space.", "Our own script averages the atoms' charges, and gives any maximum of the density on a bond between two like atoms of a non-metal or metalloid to those atoms.", "The values leave out spin–orbit coupling.", "The remaining notes are on the crystal's structure and ground state.", "With spin–orbit coupling a gap in r²SCAN+rVV10 is usually too narrow, so it needn't be nearer the real one than the gap without."], "caution": "The crystal's structure or ground state is in some doubt; see the notes after the results.", "structure": {"cell": {"a": 13.401, "b": 7.042, "c": 13.579, "beta": 101.6}, "sites": [["Rb", "4e", 0, 0.0725, 0.25], ["Nb", "4c", 0.25, 0.25, 0], ["I", "8f", 0.0714, 0.4086, 0.894], ["I", "8f", 0.1446, 0.074, 0.531], ["I", "8f", 0.2118, 0.405, 0.176]], "relaxed_in": "r²SCAN+rVV10", "starting_structure": "a guess, made by putting other elements into another crystal's structure, and relaxing or resizing it with learned potentials"}, "values": {"mean_charges_e": {"Rb": 0.86, "Nb": 1.79, "I": -0.44}, "mean_basin_volumes_Å3": {"Rb": 30.9, "Nb": 14.2, "I": 44.8}}, "ground_state": {"method": "r²SCAN+rVV10", "program": "our DFT code", "energy_above_hull_meV_per_atom": 0, "magnetic_order": "none"}, "notes_on_the_results": {"notes": ["The remaining notes are on the crystal's structure and ground state.", "At its size, the gap in r²SCAN+rVV10 is typically 20 to 40% too narrow, by our tests, and can be under half the real one."]}, "run_times": {"this_property": ["Our DFT code, r²SCAN+rVV10 single point with Bader charges (16 atoms, 72 k-points): 25 s on 16 vCPUs (Intel Xeon)."]}}